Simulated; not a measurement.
{"formula": "Co2Pt7", "space_group": "Fmmm", "property": "plasma frequency and Fermi velocity", "method": {"name": "r²SCAN", "program": "The DFT code and BoltzTraP2 26.3.1", "known_error": "In our tests on 28 metals, its plasma frequencies missed the measured ones by 13% in the median and were mostly too high, most of all in the magnets Fe and FeSn, at 1.7 and 2.6 times the measured."}, "notes": ["BoltzTraP2 interpolated the bands from 1781 irreducible k-points. The sums over the Fermi surface are at 300 K, without spin–orbit coupling. The plasma frequency is Drude's, unscreened. All electrons are taken to have one mean free path λ, which isn't calculated. Correlations that make electrons heavier are left out.", "These are the figures of the magnetic order that is given, and can change much with that order.", "The remaining notes are on the crystal's structure and ground state.", "r²SCAN can give a metal moments that are too large, or that the real one lacks, and can choose the wrong order."], "structure": {"cell": {"a": 3.855, "b": 11.635, "c": 11.658}, "sites": [["Co", "8h", 0, 0.3316, 0], ["Pt", "4a", 0, 0, 0], ["Pt", "8i", 0, 0, 0.3358], ["Pt", "16m", 0, 0.1696, 0.159]], "relaxed_in": "r²SCAN", "starting_structure": "a guess, made by putting other elements into another crystal's structure, and relaxing or resizing it with learned potentials"}, "values": {"plasma_frequency_eV": 6.05, "rms_fermi_velocity_1e5_m_per_s": 5.06, "resistivity_times_mean_free_path_1e-16_ohm_m2": 7.89, "lowest_plasma_frequency_eV": 5.09, "highest_plasma_frequency_eV": 6.67, "resistivity_times_mean_free_path_along_best_axis_1e-16_ohm_m2": 6.59, "resistivity_times_mean_free_path_along_worst_axis_1e-16_ohm_m2": 10.8, "spin_polarisation_of_current_percent": 23}, "ground_state": {"method": "r²SCAN", "program": "dft", "energy_above_hull_meV_per_atom": 0, "magnetic_order": "ferromagnetic"}, "notes_on_the_results": {"notes": ["The plasma frequency is 6.67 eV along a, 6.28 along b and 5.09 along c, with a root mean square of 6.05.", "The resistivity times λ is 6.59 × 10⁻¹⁶ Ω m² along a, 7.36 along b and 10.8 along c, with a harmonic mean of 7.89.", "The mean plasma frequency is 4.74 eV for the majority spin and 3.76 eV for the minority spin, which add in squares. In these sums the two spins have 0.28 and 0.51 states per eV and atom, with root-mean-square velocities of 6.66 and 3.92 × 10⁵ m/s. With one relaxation time, the current's spin polarisation is 23%, in favour of the majority spin."]}, "run_times": {"this_property": ["r²SCAN single point with band energies, 11 runs (9 atoms, 1,296 k-points, spin-polarised): from 30 s (bands at 121 k-points) to 70 s (bands at 306 k-points) on 16 vCPUs, summing to 8.7 min.", "BoltzTraP2, band interpolation and Boltzmann transport, 4 runs (9 atoms): from 24 s (15 bands, 121 irreducible k-points) to 43 s (16 bands, 1,781 irreducible k-points) on 4 vCPUs (AMD EPYC), summing to 2.0 min.", "Together these used 2.4 vCPU-hours."]}}